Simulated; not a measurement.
{"formula": "Zr10AuBi6", "space_group": "P-31m", "property": "Bader charges", "method": {"name": "r²SCAN, with Bader's analysis of the density", "program": "our DFT code", "known_error": "In our tests on over 100 crystals, our DFT code's and VASP's mean charges of an element differed by 0.01 e in the median, and by about 0.3 e at most, in perchlorates, where our DFT code's match a calculation with all the electrons."}, "notes": ["Sites are numbered by element in the order of the structure's list, and are given only where an element's atoms differ by 0.05 e or more.", "A Bader charge is not an oxidation state: in a salt it's usually smaller, and in an alloy it also counts how the atoms share the space.", "Our own script averages the atoms' charges, and gives any maximum of the density on a bond between two like atoms of a non-metal or metalloid to those atoms.", "Electrons between the atoms, as in an electride, count as an atom's unless the density has a maximum there.", "The values leave out spin–orbit coupling."], "structure": {"cell": {"a": 8.776, "c": 5.936}, "sites": [["Zr", "2c", "1/3", "2/3", 0], ["Zr", "2d", "1/3", "2/3", 0.5], ["Zr", "6k", 0.2634, 0, 0.2635], ["Au", "1a", 0, 0, 0], ["Bi", "6k", 0.3848, 0, 0.7558]], "relaxed_in": "r²SCAN", "starting_structure": "a guess, made by putting other elements into another crystal's structure, and relaxing or resizing it with learned potentials"}, "values": {"mean_charges_e": {"Zr": 1.08, "Au": -1.86, "Bi": -1.49}, "charges_of_unlike_sites_e": {"Zr1": 0.89, "Zr2": 0.86, "Zr3": 1.22}, "mean_basin_volumes_Å3": {"Zr": 18.0, "Au": 28.4, "Bi": 31.2}}, "ground_state": {"method": "r²SCAN", "program": "our DFT code", "energy_above_hull_meV_per_atom": 20, "magnetic_order": "none"}, "run_times": {"this_property": ["Our DFT code, r²SCAN single point with Bader charges (17 atoms, 324 k-points): 23 s on 16 vCPUs (AMD EPYC)."]}}